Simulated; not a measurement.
{"formula": "Rb3NbF8", "space_group": "P6_3mc", "property": "orbital make-up of the electronic states", "method": {"name": "r²SCAN, with Löwdin's projections of the states", "program": "our DFT code", "known_error": "In our tests on 61 crystals, our DFT code and VASP agreed within 0.05 eV on a centre and 1 point on a share nine times in ten, but another choice of orbitals often changes a share by 10 to 60% of itself, and typically moves a centre by 0.1 eV, or by 0.3 for an early metal's d and 0.7 for a metal's p."}, "notes": ["Our DFT code projects the states on free atoms' orbitals, made orthogonal by Löwdin's method, and our own script averages over energy, so counts and shares are approximate.", "A shell's centre is the mean energy of the middle 80% of its filled states, over all its element's atoms, and its marks are the means around their 10% and 90% points. Its count includes its share of the bonds, so a formally empty shell has one too.", "What a shell has below the lowest energy that is counted, as in the 2s bands of N, O and F, is left out, so its count can be short.", "Energies are from the valence-band top, and states are counted down to −12 eV, or −17 for Rb 4p. A shell may have gaps between its marks, so its centre is a mean and needn't be a level. Weight in a distant band can pull a mark far out, and the centre too.", "The shares of the highest filled and the lowest empty state are means over any states that are degenerate with them. Those within 0.3 eV can differ, since a flatter band nearby can outweigh that state.", "The rest of the states lies in shells that aren't named, such as most elements' outer s, or in no orbital, as between the atoms. Most metals' empty p shells aren't projected on, so their neighbours' counts and shares take in part of that weight.", "These states are calculated without spin–orbit coupling, which would split Rb 4p.", "The remaining notes are on the crystal's structure and ground state.", "The gap of a halide in r²SCAN is typically 25 to 35% too narrow, by our tests."], "values": {"filled_shells": {"Rb 4p": {"electrons_per_atom": 6.0, "centre_eV": -8.03, "lower_mark_eV": -8.3, "upper_mark_eV": -7.6}, "Nb 4d": {"electrons_per_atom": 2.1, "centre_eV": -5.24, "lower_mark_eV": -5.5, "upper_mark_eV": -5.0}, "F 2p": {"electrons_per_atom": 5.6, "centre_eV": -3.2, "lower_mark_eV": -5.2, "upper_mark_eV": -0.9}}, "shares_within_0.3_eV_of_the_valence_band_top_percent": {"F 2p": 98, "the rest": 2}, "shares_within_0.3_eV_of_the_conduction_band_bottom_percent": {"Nb 4d": 72, "F 2p": 22, "the rest": 6}, "shares_of_the_highest_filled_state_percent": {"F 2p": 99, "the rest": 1}, "shares_of_the_lowest_empty_state_percent": {"Nb 4d": 72, "F 2p": 21, "the rest": 7}}, "structure": {"cell": {"a": 8.542, "c": 6.551}, "sites": [["Rb", "6c", 0.1566, 0.8434, 0], ["Nb", "2b", "1/3", "2/3", 0.4961], ["F", "2a", 0, 0, 0.255], ["F", "2b", "1/3", "2/3", 0.7958], ["F", "6c", 0.2056, 0.7944, 0.5707], ["F", "6c", 0.4343, 0.5657, 0.2998]], "relaxed_in": "r²SCAN", "starting_structure": "a guess, made by putting other elements into another crystal's structure, and relaxing or resizing it with learned potentials"}, "ground_state": {"method": "r²SCAN", "program": "our DFT code", "energy_above_hull_meV_per_atom": 0, "magnetic_order": "none"}, "notes_on_the_results": {"notes": ["The highest energy at which Rb 4p holds most of the states is −7.79 eV, and the next band begins 2.25 eV above that."]}, "run_times": {"this_property": ["Our DFT code, r²SCAN single point with density of states (24 atoms, 4×4×4 k-mesh, 576-point k-mesh for the density of states): 98 s on 16 vCPUs (Intel Xeon)."]}}